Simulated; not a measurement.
{"formula": "Y4RuZn", "space_group": "F-43m", "property": "magnetic ground state among collinear orders", "method": {"name": "r²SCAN", "program": "dft", "known_error": "On metals with no moment on V to Ni or in an f shell in our tests, it told rightly whether a magnet has a net moment or is an antiferromagnet in 4 of 7, gave moments to 7 of 18 that have no magnetic order, and made weak magnets' moments several times too large. Its competing phases and elements may have used any of our builds. Put on one zero, their energies agreed within 0.13 meV per atom in nine of ten, but about one magnetic run in fifty ended in another state."}, "values": {"magnetic_order": "none", "kind_of_order_is_decided_in_this_method": true, "net_moment_μB_per_formula_unit": 0.0}, "structure": {"cell": {"a": 13.427}, "sites": [["Y", "16e", 0.1005, 0.1005, 0.1005], ["Y", "24f", 0.3112, 0, 0], ["Y", "24g", 0.5577, 0.25, 0.25], ["Ru", "16e", 0.8897, 0.8897, 0.8897], ["Zn", "16e", 0.3247, 0.3247, 0.3247]], "relaxed_in": "r²SCAN", "starting_structure": "a guess, made by putting other elements into another crystal's structure, and relaxing or resizing it with learned potentials"}, "ground_state": {"method": "r²SCAN", "program": "dft", "energy_above_hull_meV_per_atom": 41}, "notes_on_the_results": {"notes": ["No lower state came from starting with parallel or opposed spins. The first, coarse run had moments, which died in the relaxation."]}}